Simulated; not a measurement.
{"title": "Electromigration barriers: the Si adatom on TiSi2(011)", "crystal": {"formula": "TiSi2", "structure": "C54", "space group": "Fddd (70)"}, "face": "An ideal cut, bare and relaxed, with no search for a reconstruction or segregation. It has Si outermost. Of this plane's 3 ideal cuts it's the lowest in r²SCAN, at the exact composition. Those cuts are all between whole layers. A face with only part of its top layer wasn't among them, and can be lower.", "method": "Plane-wave PAW DFT, in a periodic supercell at 0 K, from structures that a learned potential proposed.", "no_result": "The clean face's cell of 80 atoms has an unstable vibration in r²SCAN, of 1.0i THz, so at 0 K it would distort, and its defects' energies aren't given. That is with 0.25 eV of smearing and k-points up to 0.26 Å⁻¹ apart. A slight instability can be an error of those or of the functional, and warmth can steady a real one. We chose this cut among ideal ones. ", "run_times": ["r²SCAN relaxation of the crystal, and its stresses in each functional, in the DFT code (6 atoms): 114 s on 16 vCPUs (AMD EPYC).", "r²SCAN relaxation of the clean face in the DFT code (20 atoms): 20 s on 16 vCPUs (AMD EPYC).", "r²SCAN relaxation (80 atoms): 32 s on 16 vCPUs (AMD EPYC).", "r²SCAN single point, with a search for lower electronic states, in the DFT code (80 atoms): 479 s on 16 vCPUs (Intel Xeon Platinum 8488C).", "PBEsol single point, with a search for lower electronic states, in the DFT code (80 atoms): 13 s on one H100.", "RPBE single point, with a search for lower electronic states, in the DFT code (80 atoms): 15 s on one H100.", "r²SCAN vibrations in the DFT code (80 atoms): 42 s on one H100."]}